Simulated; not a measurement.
{"material": "Fd-3m MgAl₂O₄(100) on P4₂/nmc ZrO₂(001)", "family": "junctions of semiconductors and insulators", "design": {"substrate": "ZrO2 P4_2/nmc", "film": "MgAl2O4", "fit": 1}, "method": "One abrupt interface between two stoichiometric slabs in vacuum, at 0 K, with the film strained to the substrate. Indices are on the axes of each space group's standard setting. Each crystal was relaxed beforehand in r²SCAN+rVV10 in VASP. The learned potential PET-MAD ranked its faces and endings, and with D3 chose the arrangement, and but for magnetic metals and some other magnets set the film's thinning and inner displacements and each slab's far face, which DFT holds as they are. r²SCAN+rVV10 in our DFT code (PAW, 480 eV, dipole correction) relaxed up to 6 Å on each side of the interface, and the same atoms of each slab alone, for up to three pairs of endings. The values are those of the pair with the highest work of separation less the cost of its two cuts, which is the potential's less what the bare slabs gain in DFT. That pair's bare film is then compared, by its shape, with a table, made once beforehand, of the substrates that this library's calculations relaxed for the same cut of its face. Here the most like of them lies clearly above the lowest in a cell that tiles this one, of those with no more paired anions. So the film is also started from that lowest slab, strained to fit, and relaxed and run in the same way as the search's. It ends 0.78 J/m² lower, so the work of separation, the film's bare levels and the dipole are that film's. The field that carries the film's band edges to the interface in the joined cell is still fitted with the search's own film. Band edges are those of the unstrained bulk crystals in HSE06, plus any spin–orbit shift, lined up by the atoms' potentials in each slab's middle, and followed to the interface along any field there. The spin–orbit shifts of ZrO₂ are from r²SCAN in VASP.", "check_against_measurements": {"summary": "The valence offsets were compared with published measurements on 103 pairs, whatever face was measured, and the conduction offsets on 40, many of them derived from measured gaps. They were 0.91 and 0.93 eV off (root mean square). Half of the valence offsets were within 0.38 eV, but 19 missed by over 1 eV, and the worst by 3.9 eV. Sorted afterwards, those with a face that is said to be made neutral by a partly filled plane, or with a warning of a field, did no better than predicting no change, and those with a gap of over 6 eV were about 1.2 eV off. The work and the dipole are unchecked. About a fifth of the library was added after this comparison: most of its magnets, ordered alloys and semimetals, every crystal of over 24 atoms, and those with Pr, Nd or a noble gas.", "properties": {"valence offset": {"bar": "missed, with a mean error in a change of 0.92 eV, against a bar of 0.35 and 1.76 for predicting no change", "least_change_taken_as_resolved": "0.95 eV"}, "conduction offset": {"bar": "missed, with a mean error in a change of 0.70 eV, against a bar of 0.35 and 1.42 for predicting no change", "least_change_taken_as_resolved": "0.95 eV"}}}, "known_limit": "Our DFT code often warns that a k-mesh, which is shifted off Γ, lacks the crystal's symmetry. For 107 bulk crystals with that warning, the HSE06 gaps were within 0.1 eV of VASP's. Its effect on the slabs is untested.", "warnings": ["Nothing tests how far the two crystals would react in time, or whether this interface could be grown. Other faces, endings or oxygen contents can give very different values."], "caution": "Some of these results are doubtful; see the notes after them.", "substrate": {"formula": "ZrO2", "space_group": "P4_2/nmc", "lattice_lengths_A": [3.596, 3.596, 5.201], "face": "(001)", "cells_in_the_ending": 1, "outer_planes_before_relaxing": "O, Zr at 1.0 Å, O at 2.1 Å, O at 2.6 Å", "on_the_relaxed_bare_face": "each element's outermost atom lies at a depth of 0.0 Å for O and 0.9 Å for Zr", "hse06_gap_eV": 5.69, "r2scan_rvv10_gap_without_spin_orbit_coupling_eV": 4.58, "spin_orbit_coupling_included": true, "bare_ionisation_energy_eV": 8.9, "bare_electron_affinity_eV": 3.21}, "film": {"formula": "MgAl2O4", "space_group": "Fd-3m", "lattice_lengths_A": [8.062, 8.062, 8.062], "face": "(100)", "cells_in_the_ending": 1, "outer_planes_before_relaxing": "AlO₂, Mg at 1.1 Å, Al₂O₄ at 2.1 Å (the cut goes through a plane of Al₂O₄, and leaves it partly filled, with AlO₂)", "on_the_relaxed_bare_face": "each element's outermost atom lies at a depth of 0.0 Å for O, 1.0 Å for Al and 1.2 Å for Mg", "note": "The lattice lengths are the unstrained crystal's, and the bare levels the strained film's.", "hse06_gap_eV": 7.27, "r2scan_rvv10_gap_without_spin_orbit_coupling_eV": 6.22, "spin_orbit_coupling_included": false, "bare_ionisation_energy_eV": 9.0, "bare_electron_affinity_eV": 1.73}, "fit": "2 cells of MgAl₂O₄(100) on 5 of ZrO₂(001), with [010] along [120], in 64.7 Å² and 231 atoms; the film is strained by −0.3% and −0.3% in the plane and +0.3% along its normal", "values": {"valence_offset_eV": -0.94, "conduction_offset_eV": 0.64, "work_of_separation_J_per_m2": 2.15, "shortest_distance_across_A": 1.81, "interface_dipole_eV": -0.84, "alignment": "straddling (type I), with the lower conduction edge in ZrO₂ and the higher valence edge in ZrO₂"}, "standard_errors": {}, "definitions": {"valence_offset_eV": "The film's valence edge less the substrate's.", "conduction_offset_eV": "The film's conduction edge less the substrate's.", "work_of_separation_J_per_m2": "The energy to part the interface into two relaxed slabs, with the film still strained.", "shortest_distance_across_A": "The shortest distance between an atom of the substrate and one of the film.", "interface_dipole_eV": "How far joining raises the film's levels against the substrate's, from where a common vacuum level puts them."}, "search": ["the learned potential PET-MAD, with D3's dispersion, relaxed 32 placings, and has a work of separation of 2.93 J/m² for this one, against its own bare slabs", "ZrO₂ ends, before relaxing and in one cell of its face, in O, Zr at 1.0 Å, O at 2.1 Å, O at 2.6 Å", "MgAl₂O₄ ends, before relaxing and in one cell of its face, in AlO₂, Mg at 1.1 Å, Al₂O₄ at 2.1 Å (the cut goes through a plane of Al₂O₄, and leaves it partly filled, with AlO₂)"], "other_endings": [], "bonding": "shortest distance across 1.81 Å (Al–O, the film's atom first); contacts within 1.17 times their covalent radii and 0.7 Å of both atoms' shortest: Al–O 4.6 per nm² at 1.81–1.95 Å, Mg–O 4.6 per nm² at 1.98–2.00 Å, O–Zr 12.4 per nm² at 2.17–2.60 Å", "structure": {"cell_A": [[3.596, 7.192, 0.0], [-7.192, 3.596, 0.0], [0.0, 0.0, 50.4]], "symbols": "O Zr O O Zr O O Zr O O Zr O O Zr O O Zr O O Zr O O Zr O O Zr O O Zr O O Zr O O Zr O O Zr O O Zr O O Zr O O Zr O O Zr O O Zr O O Zr O O Zr O O Zr O O Zr O O Zr O O Zr O O Zr O O Zr O O Zr O O Zr O O Zr O O Zr O O Zr O O Zr O O Zr O O Zr O O Zr O O Al O Mg O O Al Al O O Mg O O Al Al O O Mg O O Al Al O O Mg O O Al Al O O Mg O O Al Al O O Mg O O Al Al O O Mg O O Al Al O O Mg O O Al Al O O Mg O Al O O Al O Mg O O Al Al O O Mg O O Al Al O O Mg O O Al Al O O Mg O O Al Al O O Mg O O Al Al O O Mg O O Al Al O O Mg O O Al Al O O Mg O O Al Al O O Mg O Al O", "substrate_atoms": 105, "positions_from_the_learned_potential_A": [[-1.82, 3.6, 6.73], [-1.81, 5.4, 7.68], [-3.61, 5.4, 8.62], [-1.81, 3.6, 9.35], [-3.61, 3.6, 10.32], [-3.6, 5.4, 11.32], [-1.8, 3.6, 11.93], [-1.8, 5.39, 12.94], [-3.6, 5.39, 13.98], [-1.8, 3.6, 14.5], [-3.6, 3.6, 15.54], [-3.6, 5.39, 16.58], [-1.8, 3.6, 17.1], [-1.8, 5.39, 18.14], [-3.59, 5.38, 19.17], [-1.77, 3.63, 19.69], [-3.61, 3.58, 20.69], [-3.6, 5.4, 21.78], [-1.9, 3.5, 22.26], [-1.97, 5.24, 23.32], [-3.6, 5.7, 24.49], [-1.82, 7.2, 6.73], [-1.81, 9.0, 7.68], [-3.61, 9.0, 8.62], [-1.81, 7.2, 9.35], [-3.61, 7.19, 10.32], [-3.6, 8.99, 11.32], [-1.8, 7.19, 11.93], [-1.8, 8.99, 12.94], [-3.6, 8.99, 13.98], [-1.8, 7.19, 14.5], [-3.6, 7.19, 15.54], [-3.6, 8.99, 16.58], [-1.8, 7.19, 17.1], [-1.8, 8.99, 18.14], [-3.61, 8.97, 19.15], [-1.77, 7.19, 19.76], [-3.6, 7.23, 20.78], [-3.32, 9.02, 21.66], [-1.81, 7.09, 22.47], [-1.7, 9.05, 23.18], [-3.6, 8.85, 24.36], [-5.41, 3.6, 6.73], [-5.41, 5.4, 7.68], [-0.02, 1.81, 8.62], [-5.41, 3.6, 9.35], [3.58, 7.19, 10.32], [-0.01, 1.8, 11.32], [-5.4, 3.6, 11.93], [-5.39, 5.39, 12.94], [0.0, 1.8, 13.98], [-5.39, 3.6, 14.5], [0.0, 0.0, 15.54], [0.0, 1.8, 16.58], [-5.39, 3.6, 17.1], [-5.39, 5.39, 18.14], [-0.0, 1.81, 19.17], [-5.41, 3.6, 19.65], [-7.17, 3.61, 20.74], [0.03, 1.83, 21.75], [-5.3, 3.68, 22.21], [-5.34, 5.48, 23.31], [0.1, 1.36, 24.19], [1.78, 3.6, 6.73], [1.78, 5.4, 7.68], [-0.02, 5.4, 8.62], [1.78, 3.6, 9.35], [-0.02, 3.6, 10.32], [-0.01, 5.4, 11.32], [1.8, 3.6, 11.93], [1.8, 5.39, 12.94], [0.0, 5.39, 13.98], [-5.39, 7.19, 14.5], [0.0, 3.6, 15.54], [0.0, 5.39, 16.58], [-5.39, 7.19, 17.1], [1.8, 5.39, 18.14], [0.01, 5.41, 19.22], [-5.39, 7.18, 19.72], [-0.0, 3.58, 20.73], [-0.05, 5.31, 21.93], [-5.28, 7.31, 22.34], [1.44, 5.42, 23.59], [-0.38, 5.48, 24.63], [1.78, 7.2, 6.73], [-1.81, 1.8, 7.68], [-3.61, 1.81, 8.62], [1.78, 7.2, 9.35], [-0.02, 7.19, 10.32], [-0.01, 8.99, 11.32], [1.8, 7.19, 11.93], [-1.8, 1.8, 12.94], [-3.6, 1.8, 13.98], [1.8, 7.19, 14.5], [0.0, 7.19, 15.54], [-3.6, 1.8, 16.58], [1.8, 7.19, 17.1], [-1.8, 1.8, 18.14], [-3.59, 1.86, 19.15], [1.79, 7.21, 19.73], [0.01, 7.09, 20.79], [-0.05, 8.93, 21.69], [1.82, 7.06, 22.35], [-1.83, 1.7, 23.37], [-0.03, 8.57, 24.22], [1.61, 5.94, 43.67], [1.89, 7.43, 43.03], [-3.4, 7.32, 43.12], [1.97, 4.52, 42.49], [-0.78, 6.59, 41.42], [2.35, 7.44, 41.29], [-0.59, 2.16, 41.38], [-1.35, 4.89, 41.06], [-3.96, 8.57, 41.04], [0.26, 3.91, 41.31], [0.74, 6.99, 40.25], [-1.26, 4.7, 39.25], [-0.52, 2.28, 39.37], [0.45, 3.89, 39.22], [-4.07, 8.41, 39.2], [-5.01, 6.74, 39.12], [1.37, 5.56, 39.1], [-0.04, 0.81, 38.2], [-4.21, 8.35, 37.31], [0.57, 3.95, 37.31], [1.33, 5.7, 37.19], [-4.97, 6.6, 37.19], [-0.33, 6.64, 37.08], [-3.31, 5.66, 37.08], [-0.92, 3.45, 36.18], [-4.92, 6.45, 35.28], [1.28, 5.84, 35.28], [2.23, 7.5, 35.17], [-0.47, 6.6, 35.17], [-1.41, 4.94, 35.06], [-0.43, 1.96, 35.06], [1.78, 4.35, 34.16], [-6.01, 4.76, 33.26], [-3.02, 5.74, 33.26], [-0.47, 2.1, 33.15], [-1.37, 4.8, 33.15], [-3.92, 8.44, 33.04], [0.28, 3.86, 33.04], [-4.52, 5.25, 32.14], [-1.33, 4.66, 31.24], [-0.51, 2.25, 31.24], [0.43, 3.9, 31.13], [-4.07, 8.4, 31.13], [-5.01, 6.74, 31.02], [1.37, 5.55, 31.01], [-1.8, 6.16, 30.16], [-4.18, 8.37, 29.2], [0.6, 3.94, 29.26], [1.32, 5.69, 29.07], [-4.92, 6.63, 29.11], [-0.37, 6.67, 29.01], [2.05, 7.48, 28.9], [-0.9, 3.4, 28.23], [-4.74, 6.41, 27.2], [1.15, 5.76, 27.22], [1.99, 7.35, 26.92], [-0.54, 6.55, 27.13], [-1.36, 4.87, 27.02], [-0.18, 2.33, 26.81], [-4.06, 7.33, 25.54], [1.97, 7.09, 25.1], [-0.35, 3.79, 25.61], [1.29, 3.64, 24.83], [-3.79, 4.14, 43.67], [-3.51, 5.63, 43.03], [-1.6, 1.93, 43.12], [-3.43, 2.72, 42.49], [-6.18, 4.79, 41.42], [-3.05, 5.64, 41.29], [-2.38, 7.55, 41.38], [-3.14, 10.28, 41.06], [-2.16, 3.18, 41.04], [-1.54, 9.31, 41.31], [-4.65, 5.19, 40.25], [-3.05, 10.09, 39.25], [-2.32, 7.68, 39.37], [-1.34, 9.28, 39.22], [-2.27, 3.02, 39.2], [0.38, 8.53, 39.12], [-4.03, 3.76, 39.1], [-1.84, 6.21, 38.2], [-2.41, 2.96, 37.31], [-1.23, 9.34, 37.31], [-4.07, 3.9, 37.19], [0.43, 8.4, 37.19], [-5.72, 4.84, 37.08], [2.08, 7.45, 37.08], [-2.72, 8.84, 36.18], [0.47, 8.25, 35.28], [-4.11, 4.05, 35.28], [-3.17, 5.7, 35.17], [-5.87, 4.8, 35.17], [-3.21, 10.34, 35.06], [-2.22, 7.35, 35.06], [-3.62, 2.55, 34.16], [-0.62, 6.55, 33.26], [2.37, 7.54, 33.26], [-2.27, 7.5, 33.15], [-3.17, 10.19, 33.15], [-2.13, 3.05, 33.04], [-1.51, 9.25, 33.04], [0.88, 7.05, 32.14], [-3.12, 10.05, 31.24], [-2.31, 7.64, 31.24], [-1.37, 9.3, 31.13], [-2.27, 3.0, 31.13], [0.38, 8.54, 31.02], [-4.02, 3.76, 31.01], [-0.07, 0.73, 30.1], [-2.44, 2.93, 29.23], [-1.27, 9.34, 29.2], [-4.1, 3.87, 29.13], [0.4, 8.4, 29.06], [-5.74, 4.88, 29.02], [-3.29, 5.59, 29.09], [-2.71, 8.87, 27.95], [0.37, 8.26, 27.11], [-4.11, 4.01, 27.22], [-3.07, 5.55, 27.26], [-5.88, 4.93, 27.19], [-3.31, 10.56, 26.89], [-2.28, 7.21, 26.86], [-3.61, 2.68, 25.75], [-1.88, 3.3, 24.83], [-3.41, 10.54, 25.02], [-5.24, 3.33, 24.77]], "relaxed_positions_A": [[-1.82, 3.6, 6.73], [-1.81, 5.4, 7.68], [-3.61, 5.4, 8.62], [-1.81, 3.6, 9.35], [-3.61, 3.6, 10.32], [-3.6, 5.4, 11.32], [-1.8, 3.6, 11.93], [-1.8, 5.39, 12.94], [-3.6, 5.39, 13.98], [-1.8, 3.6, 14.5], [-3.6, 3.6, 15.54], [-3.6, 5.39, 16.58], [-1.8, 3.6, 17.1], [-1.8, 5.39, 18.14], [-3.59, 5.38, 19.18], [-1.77, 3.62, 19.68], [-3.61, 3.59, 20.68], [-3.6, 5.4, 21.8], [-1.91, 3.5, 22.25], [-1.97, 5.24, 23.32], [-3.59, 5.7, 24.5], [-1.82, 7.2, 6.73], [-1.81, 9.0, 7.68], [-3.61, 9.0, 8.62], [-1.81, 7.2, 9.35], [-3.61, 7.19, 10.32], [-3.6, 8.99, 11.32], [-1.8, 7.19, 11.93], [-1.8, 8.99, 12.94], [-3.6, 8.99, 13.98], [-1.8, 7.19, 14.5], [-3.6, 7.19, 15.54], [-3.6, 8.99, 16.58], [-1.8, 7.19, 17.1], [-1.8, 8.99, 18.14], [-3.61, 8.97, 19.15], [-1.77, 7.18, 19.75], [-3.59, 7.24, 20.79], [-3.32, 9.03, 21.67], [-1.82, 7.1, 22.47], [-1.7, 9.05, 23.17], [-3.61, 8.86, 24.35], [-5.41, 3.6, 6.73], [-5.41, 5.4, 7.68], [-0.02, 1.81, 8.62], [-5.41, 3.6, 9.35], [3.58, 7.19, 10.32], [-0.01, 1.8, 11.32], [-5.4, 3.6, 11.93], [-5.39, 5.39, 12.94], [0.0, 1.8, 13.98], [-5.39, 3.6, 14.5], [0.0, 0.0, 15.54], [0.0, 1.8, 16.58], [-5.39, 3.6, 17.1], [-5.39, 5.39, 18.14], [-0.0, 1.81, 19.17], [-5.41, 3.6, 19.64], [-7.16, 3.61, 20.73], [0.04, 1.84, 21.75], [-5.31, 3.69, 22.2], [-5.34, 5.48, 23.31], [0.09, 1.35, 24.19], [1.78, 3.6, 6.73], [1.78, 5.4, 7.68], [-0.02, 5.4, 8.62], [1.78, 3.6, 9.35], [-0.02, 3.6, 10.32], [-0.01, 5.4, 11.32], [1.8, 3.6, 11.93], [1.8, 5.39, 12.94], [0.0, 5.39, 13.98], [-5.39, 7.19, 14.5], [0.0, 3.6, 15.54], [0.0, 5.39, 16.58], [-5.39, 7.19, 17.1], [1.8, 5.39, 18.14], [0.01, 5.4, 19.23], [-5.39, 7.17, 19.72], [-0.0, 3.58, 20.72], [-0.07, 5.31, 21.93], [-5.27, 7.32, 22.34], [1.44, 5.42, 23.58], [-0.37, 5.48, 24.64], [1.78, 7.2, 6.73], [-1.81, 1.8, 7.68], [-3.61, 1.81, 8.62], [1.78, 7.2, 9.35], [-0.02, 7.19, 10.32], [-0.01, 8.99, 11.32], [1.8, 7.19, 11.93], [-1.8, 1.8, 12.94], [-3.6, 1.8, 13.98], [1.8, 7.19, 14.5], [0.0, 7.19, 15.54], [-3.6, 1.8, 16.58], [1.8, 7.19, 17.1], [-1.8, 1.8, 18.14], [-3.59, 1.84, 19.15], [1.79, 7.2, 19.73], [0.01, 7.1, 20.78], [-0.05, 8.93, 21.7], [1.81, 7.06, 22.34], [-1.84, 1.7, 23.37], [-0.04, 8.57, 24.23], [1.6, 5.94, 43.68], [1.89, 7.42, 43.04], [-3.4, 7.32, 43.13], [1.96, 4.51, 42.5], [-0.78, 6.58, 41.44], [2.34, 7.43, 41.31], [-0.59, 2.16, 41.4], [-1.35, 4.89, 41.07], [-3.96, 8.57, 41.05], [0.26, 3.91, 41.33], [0.74, 6.99, 40.26], [-1.26, 4.7, 39.26], [-0.52, 2.28, 39.38], [0.45, 3.89, 39.23], [-4.07, 8.41, 39.21], [-5.02, 6.73, 39.13], [1.36, 5.56, 39.11], [-0.05, 0.81, 38.21], [-4.21, 8.35, 37.32], [0.57, 3.94, 37.32], [1.32, 5.7, 37.21], [-4.97, 6.59, 37.21], [-0.33, 6.64, 37.09], [-3.31, 5.65, 37.09], [-0.92, 3.45, 36.19], [-4.92, 6.45, 35.3], [1.28, 5.84, 35.3], [2.22, 7.49, 35.18], [-0.47, 6.6, 35.18], [-1.42, 4.94, 35.07], [-0.43, 1.96, 35.07], [1.77, 4.35, 34.17], [-6.01, 4.75, 33.27], [-3.03, 5.74, 33.27], [-0.47, 2.1, 33.16], [-1.37, 4.8, 33.16], [-3.93, 8.44, 33.05], [0.28, 3.85, 33.05], [-4.52, 5.25, 32.15], [-1.33, 4.65, 31.25], [-0.52, 2.24, 31.25], [0.43, 3.9, 31.14], [-4.07, 8.39, 31.14], [-5.01, 6.74, 31.03], [1.37, 5.55, 31.03], [-1.81, 6.16, 30.17], [-4.18, 8.37, 29.2], [0.6, 3.94, 29.26], [1.31, 5.69, 29.07], [-4.92, 6.63, 29.11], [-0.37, 6.67, 29.01], [2.05, 7.48, 28.91], [-0.9, 3.4, 28.23], [-4.74, 6.41, 27.2], [1.16, 5.76, 27.23], [1.99, 7.35, 26.92], [-0.54, 6.55, 27.12], [-1.36, 4.86, 27.02], [-0.19, 2.33, 26.81], [-4.07, 7.34, 25.53], [1.97, 7.08, 25.11], [-0.36, 3.8, 25.61], [1.28, 3.64, 24.82], [-3.79, 4.14, 43.68], [-3.51, 5.63, 43.04], [-1.61, 1.92, 43.13], [-3.43, 2.72, 42.5], [-6.18, 4.78, 41.44], [-3.05, 5.64, 41.31], [-2.39, 7.55, 41.4], [-3.15, 10.28, 41.07], [-2.17, 3.17, 41.05], [-1.54, 9.3, 41.33], [-4.66, 5.19, 40.26], [-3.06, 10.09, 39.26], [-2.32, 7.67, 39.38], [-1.35, 9.28, 39.23], [-2.27, 3.01, 39.21], [0.38, 8.53, 39.13], [-4.03, 3.76, 39.11], [-1.84, 6.2, 38.21], [-2.42, 2.95, 37.32], [-1.23, 9.34, 37.32], [-4.07, 3.9, 37.21], [0.42, 8.39, 37.21], [-5.72, 4.84, 37.09], [2.08, 7.45, 37.09], [-2.72, 8.84, 36.19], [0.47, 8.25, 35.3], [-4.11, 4.04, 35.3], [-3.17, 5.7, 35.18], [-5.87, 4.8, 35.18], [-3.21, 10.34, 35.07], [-2.23, 7.35, 35.07], [-3.62, 2.55, 34.17], [-0.62, 6.55, 33.27], [2.37, 7.54, 33.27], [-2.27, 7.49, 33.16], [-3.17, 10.19, 33.16], [-2.13, 3.04, 33.05], [-1.52, 9.25, 33.05], [0.87, 7.04, 32.15], [-3.13, 10.05, 31.25], [-2.31, 7.64, 31.25], [-1.37, 9.29, 31.14], [-2.27, 3.0, 31.14], [0.38, 8.54, 31.03], [-4.03, 3.75, 31.03], [-0.07, 0.73, 30.11], [-2.44, 2.93, 29.24], [-1.27, 9.34, 29.21], [-4.1, 3.87, 29.13], [0.4, 8.4, 29.07], [-5.74, 4.88, 29.02], [-3.29, 5.6, 29.08], [-2.71, 8.87, 27.96], [0.37, 8.26, 27.12], [-4.11, 4.01, 27.22], [-3.07, 5.55, 27.25], [-5.88, 4.93, 27.19], [-3.31, 10.55, 26.89], [-2.28, 7.21, 26.87], [-3.61, 2.68, 25.75], [-1.87, 3.3, 24.82], [-3.41, 10.54, 25.02], [-5.24, 3.34, 24.77]], "largest_force_eV_per_A": 0.041}, "notes_on_the_results": {"warnings": ["MgAl₂O₄'s bare levels, and so the dipole, are those of its partly filled plane, and may be far from a real surface's. So may the line-up, where the crystals hardly bond.", "The joined cell has rearranged, moving an atom of O in MgAl₂O₄ by 2.7 Å, and another search could end elsewhere.", "Alone, the slab of MgAl₂O₄ has rearranged, moving an atom of O by 2.8 Å. Its bare levels are that slab's, and the work is measured against it.", "The joined cell is the search's own, and wasn't started again from the lower bare film, so it may not be the lowest. A lower one would have a higher work, and could have another line-up and dipole.", "The comparison with measurements had each search's own bare slabs and joined cell, so it doesn't test a work that is found this way."]}, "run_times": ["structure search with the learned potential PET-MAD and D3 (231 atoms): 848 s on 16 vCPUs (AMD EPYC).", "r²SCAN+rVV10 potentials and edges of a bulk crystal in our DFT code, 2 runs (6 to 14 atoms): 4 s each on 16 vCPUs (AMD EPYC).", "HSE06 band edges of a bulk crystal in our DFT code, 2 runs (6 to 14 atoms): 6 to 11 s each on 16 vCPUs (AMD EPYC, Intel Xeon).", "r²SCAN+rVV10 relaxation of a slab in our DFT code, 3 runs (105 to 231 atoms): 44 to 161 s each on 16 vCPUs (AMD EPYC).", "r²SCAN+rVV10 single point of a slab in our DFT code, 3 runs (105 to 231 atoms): 84 to 312 s each on 16 vCPUs (AMD EPYC).", "r²SCAN+rVV10 relaxation of the film that starts from the table's slab in our DFT code (126 atoms): 136 s on 16 vCPUs (Intel Xeon).", "r²SCAN+rVV10 single point of the film that starts from the table's slab in our DFT code (126 atoms): 69 s on 16 vCPUs (Intel Xeon).", "HSE06 band edges of ZrO₂, at listed points and over the zone, in our DFT code (6 atoms): 6 s on 16 vCPUs (Intel Xeon).", "HSE06 band edges of MgAl₂O₄, at listed points and over the zone, in our DFT code (14 atoms): 17 s on 16 vCPUs (AMD EPYC)."]}